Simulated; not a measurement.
{"series": "Thermal ALD on CoSi₂(110) from Co(CO)3(NO)", "what_changes": "the co-reactant", "about": "These values are gathered from the members' own records, and the series may have further members that aren't given here. A pair of members is compared in the methods that have both. The methods disagree on it if two put it in opposite orders, each by more than any stated margin, and it's otherwise too close to tell if one is within that margin. Signs are counted likewise. A percentage is null where the mean size is within the margin. Agreement between methods doesn't show that they're right.", "quantities": [{"quantity": "the width of the film's window of self-limited growth up to 400 °C, in K (25 for each temperature in it)", "methods_and_checks": ["Our own mean-field simulations of thermal ALD on one face of the film, every 25 °C from 50 to 650 °C, with rate constants from plane-wave DFT: rev-vdW-DF2's structures and vibrations, and each functional's single points. Doses are 10 Pa of the precursor for 2 s and 100 Pa of each co-reactant for 10 s. optB88-vdW is close kin to rev-vdW-DF2, and RPBE has no dispersion, which can give a molecule a false barrier to landing. The model has only the film's own surface and buries free carbon only where a quantity says so, so it can miss the decomposition that ends a real window. It assumes that by-products never return, so that an uphill cycle can run, that a dose of Si or B limits itself, and that just one layer of a compound film can react in a cycle, and mixes freely. It also assumes that H and a co-reactant's own species don't crowd the precursor's, though in DFT's layers they do. Many windows rest on that, so a note gives rev-vdW-DF2's value with shared crowding where it differs. Each cycle has its own list of steps, whose choice can change a carbon-bearing precursor's growth hundreds of times, and decide whether there is any. A full layer can jam, since a step's products need their whole size in it, which can give a false lack of growth. Growth can be very sensitive to those sizes: making one residue 7% smaller cut one cycle's a hundredfold, and giving fragments that differ only in H their own sizes, in place of one, moved some onsets by over 200 K, in several functionals alike. Growth counts as the film's where it's near its composition, the precursor doesn't go on depositing with its residues, and no one foreign solid stays favoured, with over one atom a nm² of its foreign elements on the face, through all the doses (in unlimited growth, the precursor's) of the last cycle, or of most of the last ones where they swing. One usually is after some dose, so a real film may be impure. Growth doesn't count as self-limited where a longer dose of the precursor, or of a co-reactant with Al or Zn, was found to raise the deposit steeply, to several layers. All four functionals put every checked deposition from a halide, a carbonyl or RuO4 too far uphill, by about half of its enthalpy's mean size, so a lack of growth, or etching, may be false even where they agree. This model missed our pass mark against published processes (70% of each outcome right, and temperatures within 50 K, better than guessing their median and 75% in order). So did an earlier version, whose cases guided its changes. It ran at its own doses, on flat faces, and is fitted to no case, but wasn't built blind to any. Growth counted, self-limited or not, at any temperature that the paper tried, unless one foreign solid stayed favoured. The figures are rev-vdW-DF2's. Its new cases are too few for a pass. Of 6 processes that grew the metal, it grew it in 3, but all of those are just old cases with one more dose. In 6 that grew an oxide or a nitride, it grew no metal, but nothing else either. For 7 precursors, its temperatures of decomposition were a mean 219 K from the published ones (42% of the absolute temperature; +162 K with its sign), or 120 K (23%; +40 K) if their carbon can become graphite, against 85 K for guessing their median. Many of the published ones are only upper bounds, and one is disputed. On the old cases, which are no test of the changes, it grew the metal in 19 of the 24 that did (RPBE in 4, and rev-vdW-DF2 in 2 if every adsorbate crowds every other), and wrongly in 3 of the 11 that didn't. It was off by 78 K (16%; +58 K) in 18 lowest reported temperatures of growth, against 47 K for guessing, and by 267 K (50%; +255 K) in 8 of decomposition, or 126 K (24%; +37 K) with graphite, against 86 K. Temperatures outside 50 to 650 °C count as those ends, and without graphite 9 of the 15 precursors didn't decompose below 650 °C. Most of the processes that grew the metal burn the ligands of Ru, Rh or Ir, and none confirms the model's growth from a chloride, or of a silicide or an aluminide. The model also missed our pass mark on published processes for Co, Cu, Ni, Pt, W and four nitrides, with no silicide or aluminide among them. They were listed beforehand, but the model was then changed after runs on closely related cycles, and a few weren't calculated. In rev-vdW-DF2 it grew the metal in 13 of 15 that did (7 if every adsorbate crowds every other, and 4 in RPBE), though two of those were only a Cu precursor's own decomposition. The count stayed at 13 until more of nitrogen's steps were added, which made it 14, but that came after these results had been seen, so the gain is no test. It grew the metal in just 2 of 12 more that had been set aside as poorer tests. It grew a conducting nitride in 2 of 10 that did, and only from 450 °C. Of 28 that gave an oxide, another nitride or nothing, it wrongly grew the conductor in 11 (4 with that crowding), and nothing in 14. With O₂ or O₃ as the only co-reactant, all 12 processes of Co, Cu, Ni and W really gave oxides, but it gave the metal in 7. It was off by a mean 122 K (23% of the absolute temperature; +89 K with its sign) in 11 lowest reported temperatures of growth, most of all on the nitrides, against 79 K for guessing their median. In 11 temperatures of decomposition, many only bounds and none on Cu or Ni, it was off by 264 K (51%; +264 K), or 135 K (26%; +84 K) with graphite, against 66 K. Those figures count as 650 °C the 2 that didn't grow below that, and the 7 that didn't decompose (1 with graphite)."], "members": [{"member": "Si2Cl6 and then H2", "note": "The precursor's carbon has no sink in the model's main runs, so any that stays shuts the face, and limits the growth by assumption. A lack of deposition by the precursor alone, or a window's upper end, is therefore no sign that it's stable. In the other limit, if its carbon can also become graphite with no barrier, which may be too easy, the precursor alone still stops up to 650 °C in rev-vdW-DF2. Other residues, or fragments that don't reach bare C, can still shut the face, so that is no sign of stability either. Near or below the simulated amounts of N* and O*, DFT's layers rebuild the face or react, so their saturation is unsure, and a real face may go on reacting.", "rev-vdW-DF2": 0.0, "r²SCAN+rVV10": 0.0, "optB88-vdW": 0.0, "RPBE": 0.0}, {"member": "Si2H6", "note": "The precursor's carbon has no sink in the model's main runs, so any that stays shuts the face, and limits the growth by assumption. A lack of deposition by the precursor alone, or a window's upper end, is therefore no sign that it's stable. In the other limit, if its carbon can also become graphite with no barrier, which may be too easy, the precursor alone still stops up to 650 °C in rev-vdW-DF2. Other residues, or fragments that don't reach bare C, can still shut the face, so that is no sign of stability either. Near or below the simulated amounts of N* and O*, DFT's layers rebuild the face or react, so their saturation is unsure, and a real face may go on reacting.", "rev-vdW-DF2": 0.0, "r²SCAN+rVV10": 0.0, "optB88-vdW": 0.0, "RPBE": 0.0}, {"member": "Si3H8", "note": "The precursor's carbon has no sink in the model's main runs, so any that stays shuts the face, and limits the growth by assumption. A lack of deposition by the precursor alone, or a window's upper end, is therefore no sign that it's stable. In the other limit, if its carbon can also become graphite with no barrier, which may be too easy, the precursor alone still stops up to 650 °C in rev-vdW-DF2. Other residues, or fragments that don't reach bare C, can still shut the face, so that is no sign of stability either. Near or below the simulated amounts of N* and O*, DFT's layers rebuild the face or react, so their saturation is unsure, and a real face may go on reacting.", "rev-vdW-DF2": 0.0, "r²SCAN+rVV10": 0.0, "optB88-vdW": 0.0, "RPBE": 0.0}, {"member": "SiCl4 and then H2", "note": "The precursor's carbon has no sink in the model's main runs, so any that stays shuts the face, and limits the growth by assumption. A lack of deposition by the precursor alone, or a window's upper end, is therefore no sign that it's stable. In the other limit, if its carbon can also become graphite with no barrier, which may be too easy, the precursor alone still stops up to 650 °C in rev-vdW-DF2. Other residues, or fragments that don't reach bare C, can still shut the face, so that is no sign of stability either. Near or below the simulated amounts of N* and O*, DFT's layers rebuild the face or react, so their saturation is unsure, and a real face may go on reacting.", "rev-vdW-DF2": 0.0, "r²SCAN+rVV10": 0.0, "optB88-vdW": 0.0, "RPBE": 0.0}, {"member": "SiH2Cl2", "note": "The precursor's carbon has no sink in the model's main runs, so any that stays shuts the face, and limits the growth by assumption. A lack of deposition by the precursor alone, or a window's upper end, is therefore no sign that it's stable. In the other limit, if its carbon can also become graphite with no barrier, which may be too easy, the precursor alone still stops up to 650 °C in rev-vdW-DF2. Other residues, or fragments that don't reach bare C, can still shut the face, so that is no sign of stability either. Near or below the simulated amounts of N*, O* and SiCl*, DFT's layers rebuild the face or react, so their saturation is unsure, and a real face may go on reacting.", "rev-vdW-DF2": 0.0, "r²SCAN+rVV10": 0.0, "optB88-vdW": 0.0, "RPBE": 0.0}, {"member": "SiH2I2", "note": "The precursor's carbon has no sink in the model's main runs, so any that stays shuts the face, and limits the growth by assumption. A lack of deposition by the precursor alone, or a window's upper end, is therefore no sign that it's stable. In the other limit, if its carbon can also become graphite with no barrier, which may be too easy, the precursor alone still stops up to 650 °C in rev-vdW-DF2. Other residues, or fragments that don't reach bare C, can still shut the face, so that is no sign of stability either. Near or below the simulated amounts of N* and O*, DFT's layers rebuild the face or react, so their saturation is unsure, and a real face may go on reacting.", "rev-vdW-DF2": 0.0, "r²SCAN+rVV10": 0.0, "optB88-vdW": 0.0, "RPBE": 0.0}, {"member": "SiH3CH3", "note": "The precursor's carbon has no sink in the model's main runs, so any that stays shuts the face, and limits the growth by assumption. A lack of deposition by the precursor alone, or a window's upper end, is therefore no sign that it's stable. In the other limit, if its carbon can also become graphite with no barrier, which may be too easy, the precursor alone still stops up to 650 °C in rev-vdW-DF2. Other residues, or fragments that don't reach bare C, can still shut the face, so that is no sign of stability either. Near or below the simulated amounts of N* and O*, DFT's layers rebuild the face or react, so their saturation is unsure, and a real face may go on reacting.", "rev-vdW-DF2": 0.0, "r²SCAN+rVV10": 0.0, "optB88-vdW": 0.0, "RPBE": 0.0}, {"member": "SiH3Cl", "note": "The precursor's carbon has no sink in the model's main runs, so any that stays shuts the face, and limits the growth by assumption. A lack of deposition by the precursor alone, or a window's upper end, is therefore no sign that it's stable. In the other limit, if its carbon can also become graphite with no barrier, which may be too easy, the precursor alone still stops up to 650 °C in rev-vdW-DF2. Other residues, or fragments that don't reach bare C, can still shut the face, so that is no sign of stability either. Near or below the simulated amounts of N*, O* and SiCl*, DFT's layers rebuild the face or react, so their saturation is unsure, and a real face may go on reacting.", "rev-vdW-DF2": 0.0, "r²SCAN+rVV10": 0.0, "optB88-vdW": 0.0, "RPBE": 0.0}, {"member": "SiH3N(CH3)2", "note": "The precursor's carbon has no sink in the model's main runs, so any that stays shuts the face, and limits the growth by assumption. A lack of deposition by the precursor alone, or a window's upper end, is therefore no sign that it's stable. In the other limit, if its carbon can also become graphite with no barrier, which may be too easy, the precursor alone still stops up to 650 °C in rev-vdW-DF2. Other residues, or fragments that don't reach bare C, can still shut the face, so that is no sign of stability either. Near or below the simulated amounts of N* and O*, DFT's layers rebuild the face or react, so their saturation is unsure, and a real face may go on reacting.", "rev-vdW-DF2": 0.0, "r²SCAN+rVV10": 0.0, "optB88-vdW": 0.0, "RPBE": 0.0}, {"member": "SiH4", "note": "The precursor's carbon has no sink in the model's main runs, so any that stays shuts the face, and limits the growth by assumption. A lack of deposition by the precursor alone, or a window's upper end, is therefore no sign that it's stable. In the other limit, if its carbon can also become graphite with no barrier, which may be too easy, the precursor alone still stops up to 650 °C in rev-vdW-DF2. Other residues, or fragments that don't reach bare C, can still shut the face, so that is no sign of stability either. Near or below the simulated amounts of N* and O*, DFT's layers rebuild the face or react, so their saturation is unsure, and a real face may go on reacting.", "rev-vdW-DF2": 0.0, "r²SCAN+rVV10": 0.0, "optB88-vdW": 0.0, "RPBE": 0.0}, {"member": "SiH4 and then H2", "note": "The precursor's carbon has no sink in the model's main runs, so any that stays shuts the face, and limits the growth by assumption. A lack of deposition by the precursor alone, or a window's upper end, is therefore no sign that it's stable. In the other limit, if its carbon can also become graphite with no barrier, which may be too easy, the precursor alone still stops up to 650 °C in rev-vdW-DF2. Other residues, or fragments that don't reach bare C, can still shut the face, so that is no sign of stability either. Near or below the simulated amounts of N* and O*, DFT's layers rebuild the face or react, so their saturation is unsure, and a real face may go on reacting.", "rev-vdW-DF2": 0.0, "r²SCAN+rVV10": 0.0, "optB88-vdW": 0.0, "RPBE": 0.0}, {"member": "SiHCl3 and then H2", "note": "The precursor's carbon has no sink in the model's main runs, so any that stays shuts the face, and limits the growth by assumption. A lack of deposition by the precursor alone, or a window's upper end, is therefore no sign that it's stable. In the other limit, if its carbon can also become graphite with no barrier, which may be too easy, the precursor alone still stops up to 650 °C in rev-vdW-DF2. Other residues, or fragments that don't reach bare C, can still shut the face, so that is no sign of stability either. Up to 400 °C the film is etched as CoCl2 in only some functionals (400 °C in r²SCAN+rVV10; 400 °C in optB88-vdW), so that may be their error. Near or below the simulated amounts of N* and O*, DFT's layers rebuild the face or react, so their saturation is unsure, and a real face may go on reacting.", "rev-vdW-DF2": 0.0, "r²SCAN+rVV10": 0.0, "optB88-vdW": 0.0, "RPBE": 0.0}], "agreement": {"margin": 25.0, "all methods but RPBE": {"on_each_member's_sign": {"agree": 0, "disagree": 0, "too_close_to_tell": 12}, "on_each_pair's_order": {"agree": 0, "disagree": 0, "too_close_to_tell": 66}}, "all methods": {"on_each_member's_sign": {"agree": 0, "disagree": 0, "too_close_to_tell": 12}, "on_each_pair's_order": {"agree": 0, "disagree": 0, "too_close_to_tell": 66}}, "r²SCAN+rVV10 against rev-vdW-DF2": {"on_each_member's_sign": {"agree": 0, "disagree": 0, "too_close_to_tell": 12}, "on_each_pair's_order": {"agree": 0, "disagree": 0, "too_close_to_tell": 66}, "mean_difference": 0.0, "mean_absolute_difference_as_percent_of_the_mean_size": null, "mean_absolute_difference_in_changes_between_members_as_percent_of_their_mean_size": null}, "optB88-vdW against rev-vdW-DF2": {"on_each_member's_sign": {"agree": 0, "disagree": 0, "too_close_to_tell": 12}, "on_each_pair's_order": {"agree": 0, "disagree": 0, "too_close_to_tell": 66}, "mean_difference": 0.0, "mean_absolute_difference_as_percent_of_the_mean_size": null, "mean_absolute_difference_in_changes_between_members_as_percent_of_their_mean_size": null}, "RPBE against rev-vdW-DF2": {"on_each_member's_sign": {"agree": 0, "disagree": 0, "too_close_to_tell": 12}, "on_each_pair's_order": {"agree": 0, "disagree": 0, "too_close_to_tell": 66}, "mean_difference": 0.0, "mean_absolute_difference_as_percent_of_the_mean_size": null, "mean_absolute_difference_in_changes_between_members_as_percent_of_their_mean_size": null}}}]}